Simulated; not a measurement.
{"material": "P6₃/mmc AgCoO₂(0001) on P6₃/m Si₃N₄(10-10)", "family": "junctions of semiconductors and insulators", "design": {"substrate": "Si3N4", "film": "AgCoO2", "fit": 1}, "method": "One abrupt interface between two stoichiometric slabs in vacuum, at 0 K, with the film strained to the substrate. Indices are on the axes of each space group's standard setting. Each crystal was relaxed beforehand in r²SCAN+rVV10 in VASP. The learned potential PET-MAD ranked its faces and endings, and with D3 chose the arrangement, and but for magnetic metals and some other magnets set the film's thinning and inner displacements and each slab's far face, which DFT holds as they are. r²SCAN+rVV10 in our DFT code (PAW, 480 eV, dipole correction) relaxed up to 6 Å on each side of the interface, and the same atoms of each slab alone, for up to three pairs of endings. The values are those of the pair with the highest work of separation less the cost of its two cuts, which is the potential's less what the bare slabs gain in DFT. Band edges are those of the unstrained bulk crystals in HSE06, plus any spin–orbit shift from r²SCAN in VASP, lined up by the atoms' potentials in each slab's middle, and followed to the interface along any field there.", "check_against_measurements": {"summary": "The valence offsets were compared with published measurements on 103 pairs, whatever face was measured, and the conduction offsets on 40, many of them derived from measured gaps. They were 0.91 and 0.93 eV off (root mean square). Half of the valence offsets were within 0.38 eV, but 19 missed by over 1 eV, and the worst by 3.9 eV. Sorted afterwards, those with a face that is said to be made neutral by a partly filled plane, or with a warning of a field, did no better than predicting no change, and those with a gap of over 6 eV were about 1.2 eV off. The work and the dipole are unchecked. About a fifth of the library was added after this comparison: most of its magnets, ordered alloys and semimetals, every crystal of over 24 atoms, and those with Pr, Nd or a noble gas.", "properties": {"valence offset": {"bar": "missed, with a mean error in a change of 0.92 eV, against a bar of 0.35 and 1.76 for predicting no change", "least_change_taken_as_resolved": "0.95 eV"}, "conduction offset": {"bar": "missed, with a mean error in a change of 0.70 eV, against a bar of 0.35 and 1.42 for predicting no change", "least_change_taken_as_resolved": "0.95 eV"}}}, "warnings": ["Nothing tests how far the two crystals would react in time, or whether this interface could be grown. Other faces, endings or oxygen contents can give very different values."], "caution": "Some of these results are doubtful; see the notes after them.", "substrate": {"formula": "Si3N4", "space_group": "P6_3/m", "lattice_lengths_A": [7.597, 7.597, 2.903], "face": "(10-10)", "cells_in_the_ending": 1, "outer_planes_before_relaxing": "Si, N₃ at 0.6 Å, Si at 1.1 Å, Si at 1.5 Å", "on_the_relaxed_bare_face": "each element's outermost atom lies at a depth of 0.0 Å for N and 0.5 Å for Si", "hse06_gap_eV": 5.79, "r2scan_rvv10_gap_without_spin_orbit_coupling_eV": 4.97, "spin_orbit_coupling_included": false, "bare_ionisation_energy_eV": 8.12, "bare_electron_affinity_eV": 2.33}, "film": {"formula": "AgCoO2", "space_group": "P6_3/mmc", "lattice_lengths_A": [2.853, 2.853, 12.242], "face": "(0001)", "cells_in_the_ending": 2, "outer_planes_before_relaxing": "Ag, O₂ at 2.1 Å", "on_the_relaxed_bare_face": "each element's outermost atom lies at a depth of 0.0 Å for Ag, 1.9 Å for O and 2.9 Å for Co", "note": "The lattice lengths are the unstrained crystal's, and the bare levels the strained film's.", "hse06_gap_eV": 2.8, "r2scan_rvv10_gap_without_spin_orbit_coupling_eV": 1.12, "spin_orbit_coupling_included": true, "bare_ionisation_energy_eV": 6.42, "bare_electron_affinity_eV": 3.63}, "fit": "6 cells of AgCoO₂(0001) on 2 of Si₃N₄(10-10), with [11-20] along [0001], in 44.1 Å² and 180 atoms; the film is strained by +2.5% and +1.8% in the plane and −0.6% along its normal", "values": {"valence_offset_eV": 0.67, "conduction_offset_eV": -2.33, "work_of_separation_J_per_m2": 1.53, "shortest_distance_across_A": 2.11, "interface_dipole_eV": -1.03, "alignment": "straddling (type I), with the lower conduction edge in AgCoO₂ and the higher valence edge in AgCoO₂"}, "standard_errors": {}, "definitions": {"valence_offset_eV": "The film's valence edge less the substrate's.", "conduction_offset_eV": "The film's conduction edge less the substrate's.", "work_of_separation_J_per_m2": "The energy to part the interface into two relaxed slabs, with the film still strained.", "shortest_distance_across_A": "The shortest distance between an atom of the substrate and one of the film.", "interface_dipole_eV": "How far joining raises the film's levels against the substrate's, from where a common vacuum level puts them."}, "search": ["the learned potential PET-MAD, with D3's dispersion, relaxed 32 placings, and has a work of separation of 1.60 J/m² for this one", "Si₃N₄ ends, before relaxing and in one cell of its face, in Si, N₃ at 0.6 Å, Si at 1.1 Å, Si at 1.5 Å", "AgCoO₂(0001) is made neutral by a partly filled outer plane, and ends, before relaxing and in 2 cells of its face, in Ag, O₂ at 2.1 Å"], "other_endings": [], "bonding": "shortest distance across 2.11 Å (Ag–N, the film's atom first); contacts within 1.17 times their covalent radii and 0.7 Å of both atoms' shortest: Ag–N 4.5 per nm² at 2.11–2.14 Å, Ag–Si 2.3 per nm² at 2.33 Å", "structure": {"cell_A": [[2.903, 0.0, 0.0], [0.0, 15.194, 0.0], [0.0, 0.0, 57.6]], "symbols": "Si N N N Si Si N N Si Si N N N Si Si N N N Si Si N N Si Si N N N Si Si N N N Si Si N N Si Si N N N Si Si N N N Si Si N N Si Si N N N Si Si N N N Si Si N N Si Si N N N Si Si N N N Si Si N N Si Si N N N Si Ag O O Co Co O O Ag Ag O O Co Co O O Ag Ag O O Co Co O O Ag Ag O O Co Co O O Ag Ag O O Co Co O O Ag Ag O O Co Co O O Ag Ag O O Co Co O O Ag Ag O O Co Co O O Ag Ag O O Co Co O O Ag Ag O O Co Co O O Ag Ag O O Co Co O O Ag Ag O O Co Co O O Ag", "substrate_atoms": 84, "positions_from_the_learned_potential_A": [[0.72, 7.37, 7.07], [2.18, 3.79, 6.89], [2.18, 6.57, 7.01], [0.73, 1.39, 7.19], [2.18, 2.33, 7.6], [2.18, 5.01, 7.96], [0.73, 5.27, 8.92], [2.18, 2.35, 9.35], [0.73, 2.41, 10.29], [0.72, 5.4, 10.65], [2.18, 6.23, 11.1], [0.73, 1.01, 11.31], [0.73, 3.8, 11.32], [2.18, 0.22, 11.81], [0.73, 3.58, 13.04], [2.18, 7.6, 13.52], [2.18, 2.78, 13.54], [0.73, 5.17, 13.74], [2.18, 6.0, 14.19], [2.18, 1.38, 14.56], [0.73, 1.41, 15.51], [2.18, 6.19, 15.91], [0.73, 6.22, 16.86], [0.73, 1.59, 17.24], [2.18, 2.43, 17.68], [0.73, 4.82, 17.89], [0.73, 0.0, 17.91], [2.18, 4.01, 18.38], [0.73, 7.38, 19.62], [2.18, 3.8, 20.11], [2.18, 6.58, 20.15], [0.73, 1.37, 20.31], [2.18, 2.2, 20.74], [2.18, 5.18, 21.18], [0.73, 5.17, 22.14], [2.18, 2.28, 22.49], [0.73, 2.5, 23.43], [0.73, 5.23, 23.92], [2.18, 6.08, 24.36], [0.73, 0.93, 24.41], [0.73, 3.69, 24.55], [2.18, 0.12, 24.45], [0.72, 14.96, 7.07], [2.18, 11.39, 6.89], [2.18, 14.16, 7.01], [0.73, 8.99, 7.19], [2.18, 9.93, 7.6], [2.18, 12.61, 7.96], [0.73, 12.87, 8.92], [2.18, 9.95, 9.35], [0.73, 10.01, 10.29], [0.72, 13.0, 10.65], [2.18, 13.83, 11.1], [0.73, 8.61, 11.31], [0.73, 11.4, 11.32], [2.18, 7.81, 11.81], [0.73, 11.18, 13.04], [2.18, 15.19, 13.52], [2.18, 10.37, 13.54], [0.73, 12.77, 13.74], [2.18, 13.6, 14.19], [2.18, 8.97, 14.56], [0.73, 9.0, 15.51], [2.18, 13.79, 15.91], [0.73, 13.82, 16.86], [0.73, 9.19, 17.24], [2.18, 10.03, 17.68], [0.73, 12.42, 17.89], [0.73, 7.6, 17.91], [2.18, 11.61, 18.38], [0.73, 14.98, 19.62], [2.18, 11.42, 20.08], [2.18, 14.19, 20.14], [0.73, 8.98, 20.27], [2.18, 9.82, 20.72], [2.18, 12.78, 21.14], [0.73, 12.85, 22.1], [2.19, 10.07, 22.4], [0.74, 10.03, 23.35], [0.73, 12.77, 23.84], [2.18, 13.68, 24.32], [0.73, 8.44, 24.01], [0.73, 11.26, 24.48], [2.18, 7.75, 24.61], [2.52, 4.61, 50.71], [2.53, 4.63, 48.58], [1.08, 7.17, 48.59], [1.08, 8.83, 47.69], [2.53, 6.33, 47.69], [2.53, 8.0, 46.75], [1.08, 5.47, 46.74], [2.53, 8.0, 44.66], [1.08, 5.47, 44.66], [2.54, 8.0, 42.56], [1.08, 5.47, 42.56], [1.08, 8.85, 41.62], [2.54, 6.32, 41.62], [2.54, 4.63, 40.67], [1.08, 7.16, 40.67], [2.54, 4.63, 38.57], [1.08, 7.17, 38.57], [2.53, 4.63, 36.47], [1.08, 7.16, 36.47], [1.08, 8.85, 35.53], [2.53, 6.32, 35.53], [2.53, 8.0, 34.59], [1.08, 5.47, 34.59], [2.53, 8.0, 32.49], [1.08, 5.47, 32.49], [2.53, 7.99, 30.44], [1.08, 5.49, 30.41], [1.07, 8.85, 29.56], [2.53, 6.32, 29.46], [2.53, 4.64, 28.56], [1.08, 7.21, 28.58], [2.24, 8.47, 26.85], [2.52, 14.74, 50.71], [2.53, 14.76, 48.58], [1.08, 2.11, 48.59], [1.08, 3.77, 47.69], [2.53, 1.27, 47.69], [2.53, 2.94, 46.75], [1.08, 0.41, 46.74], [2.53, 2.94, 44.66], [1.08, 0.4, 44.66], [2.54, 2.94, 42.56], [1.08, 0.41, 42.56], [1.08, 3.79, 41.62], [2.54, 1.25, 41.62], [2.54, 14.76, 40.67], [1.08, 2.1, 40.67], [2.54, 14.76, 38.57], [1.08, 2.1, 38.57], [2.53, 14.76, 36.47], [1.08, 2.1, 36.47], [1.08, 3.78, 35.53], [2.53, 1.25, 35.53], [2.53, 2.94, 34.59], [1.08, 0.4, 34.59], [2.53, 2.94, 32.49], [1.08, 0.4, 32.49], [2.53, 2.93, 30.41], [1.07, 0.41, 30.35], [1.08, 3.8, 29.49], [2.52, 1.26, 29.41], [2.52, 14.78, 28.51], [1.06, 2.14, 28.52], [0.89, 3.15, 26.61], [2.52, 9.67, 50.71], [2.53, 9.69, 48.58], [1.08, 12.24, 48.59], [1.08, 13.9, 47.69], [2.53, 11.4, 47.69], [2.53, 13.07, 46.75], [1.08, 10.54, 46.74], [2.53, 13.07, 44.66], [1.08, 10.53, 44.66], [2.54, 13.07, 42.56], [1.08, 10.54, 42.56], [1.08, 13.92, 41.62], [2.54, 11.38, 41.62], [2.54, 9.7, 40.67], [1.08, 12.23, 40.67], [2.54, 9.7, 38.57], [1.08, 12.23, 38.57], [2.53, 9.7, 36.47], [1.08, 12.23, 36.47], [1.08, 13.91, 35.53], [2.53, 11.38, 35.53], [2.53, 13.07, 34.59], [1.08, 10.53, 34.59], [2.53, 13.07, 32.49], [1.08, 10.53, 32.49], [2.52, 13.09, 30.37], [1.07, 10.58, 30.44], [1.07, 13.95, 29.41], [2.52, 11.4, 29.5], [2.53, 9.69, 28.64], [1.07, 12.18, 28.53], [0.94, 11.47, 26.56]], "relaxed_positions_A": [[0.72, 7.37, 7.07], [2.18, 3.79, 6.89], [2.18, 6.57, 7.01], [0.73, 1.39, 7.19], [2.18, 2.33, 7.6], [2.18, 5.01, 7.96], [0.73, 5.27, 8.92], [2.18, 2.35, 9.35], [0.73, 2.41, 10.29], [0.72, 5.4, 10.65], [2.18, 6.23, 11.1], [0.73, 1.01, 11.31], [0.73, 3.8, 11.32], [2.18, 0.22, 11.81], [0.73, 3.58, 13.04], [2.18, 7.6, 13.52], [2.18, 2.78, 13.54], [0.73, 5.17, 13.74], [2.18, 6.0, 14.19], [2.18, 1.38, 14.56], [0.73, 1.41, 15.51], [2.18, 6.19, 15.91], [0.73, 6.22, 16.86], [0.73, 1.59, 17.24], [2.18, 2.43, 17.68], [0.73, 4.82, 17.89], [0.73, 0.0, 17.91], [2.18, 4.01, 18.38], [0.73, 7.38, 19.62], [2.18, 3.8, 20.11], [2.18, 6.58, 20.14], [0.73, 1.38, 20.3], [2.18, 2.2, 20.75], [2.18, 5.18, 21.19], [0.72, 5.17, 22.15], [2.18, 2.27, 22.49], [0.73, 2.5, 23.44], [0.73, 5.24, 23.93], [2.18, 6.08, 24.37], [0.73, 0.92, 24.41], [0.73, 3.69, 24.55], [2.18, 0.11, 24.44], [0.72, 14.96, 7.07], [2.18, 11.39, 6.89], [2.18, 14.16, 7.01], [0.73, 8.99, 7.19], [2.18, 9.93, 7.6], [2.18, 12.61, 7.96], [0.73, 12.87, 8.92], [2.18, 9.95, 9.35], [0.73, 10.01, 10.29], [0.72, 13.0, 10.65], [2.18, 13.83, 11.1], [0.73, 8.61, 11.31], [0.73, 11.4, 11.32], [2.18, 7.81, 11.81], [0.73, 11.18, 13.04], [2.18, 15.19, 13.52], [2.18, 10.37, 13.54], [0.73, 12.77, 13.74], [2.18, 13.6, 14.19], [2.18, 8.97, 14.56], [0.73, 9.0, 15.51], [2.18, 13.79, 15.91], [0.73, 13.82, 16.86], [0.73, 9.19, 17.24], [2.18, 10.03, 17.68], [0.73, 12.42, 17.89], [0.73, 7.6, 17.91], [2.18, 11.61, 18.38], [0.73, 14.98, 19.62], [2.18, 11.42, 20.09], [2.18, 14.18, 20.13], [0.73, 8.98, 20.27], [2.18, 9.81, 20.72], [2.18, 12.78, 21.15], [0.72, 12.85, 22.11], [2.18, 10.06, 22.41], [0.73, 10.02, 23.36], [0.73, 12.76, 23.85], [2.18, 13.67, 24.33], [0.73, 8.42, 24.02], [0.73, 11.25, 24.49], [2.18, 7.75, 24.67], [2.5, 4.64, 50.74], [2.52, 4.66, 48.61], [1.06, 7.2, 48.62], [1.06, 8.86, 47.72], [2.52, 6.37, 47.72], [2.52, 8.03, 46.78], [1.07, 5.5, 46.77], [2.52, 8.03, 44.69], [1.07, 5.5, 44.69], [2.52, 8.04, 42.59], [1.07, 5.5, 42.59], [1.07, 8.88, 41.65], [2.52, 6.35, 41.65], [2.52, 4.66, 40.7], [1.07, 7.2, 40.7], [2.52, 4.66, 38.6], [1.07, 7.2, 38.6], [2.52, 4.66, 36.5], [1.06, 7.2, 36.5], [1.07, 8.88, 35.56], [2.52, 6.35, 35.56], [2.52, 8.03, 34.62], [1.07, 5.5, 34.62], [2.52, 8.03, 32.52], [1.07, 5.5, 32.52], [2.52, 8.01, 30.46], [1.07, 5.5, 30.42], [1.07, 8.87, 29.57], [2.52, 6.33, 29.47], [2.52, 4.66, 28.58], [1.08, 7.22, 28.61], [2.26, 8.49, 26.88], [2.5, 14.77, 50.74], [2.52, 14.79, 48.61], [1.06, 2.14, 48.62], [1.06, 3.8, 47.72], [2.52, 1.3, 47.72], [2.52, 2.97, 46.78], [1.07, 0.44, 46.77], [2.52, 2.97, 44.69], [1.07, 0.44, 44.69], [2.52, 2.97, 42.59], [1.07, 0.44, 42.59], [1.07, 3.82, 41.65], [2.52, 1.29, 41.65], [2.52, 14.79, 40.7], [1.07, 2.13, 40.7], [2.52, 14.79, 38.6], [1.07, 2.13, 38.6], [2.52, 14.79, 36.5], [1.06, 2.13, 36.5], [1.07, 3.82, 35.56], [2.52, 1.28, 35.56], [2.52, 2.97, 34.62], [1.07, 0.44, 34.62], [2.52, 2.97, 32.52], [1.07, 0.44, 32.52], [2.52, 2.95, 30.42], [1.06, 0.44, 30.38], [1.07, 3.82, 29.49], [2.52, 1.28, 29.43], [2.52, 14.81, 28.54], [1.06, 2.16, 28.52], [0.92, 3.17, 26.62], [2.5, 9.7, 50.74], [2.52, 9.72, 48.61], [1.06, 12.27, 48.62], [1.06, 13.93, 47.72], [2.52, 11.43, 47.72], [2.52, 13.1, 46.78], [1.07, 10.57, 46.77], [2.52, 13.1, 44.69], [1.07, 10.57, 44.69], [2.52, 13.1, 42.59], [1.07, 10.57, 42.59], [1.07, 13.95, 41.65], [2.52, 11.42, 41.65], [2.52, 9.73, 40.7], [1.07, 12.26, 40.7], [2.52, 9.73, 38.6], [1.07, 12.26, 38.6], [2.52, 9.73, 36.5], [1.06, 12.26, 36.5], [1.07, 13.95, 35.56], [2.52, 11.41, 35.56], [2.52, 13.1, 34.62], [1.07, 10.57, 34.62], [2.52, 13.1, 32.52], [1.07, 10.57, 32.52], [2.52, 13.12, 30.4], [1.07, 10.59, 30.46], [1.06, 13.97, 29.42], [2.52, 11.42, 29.52], [2.53, 9.71, 28.65], [1.06, 12.21, 28.55], [0.93, 11.42, 26.58]], "largest_force_eV_per_A": 0.036}, "notes_on_the_results": {"warnings": ["The slab of Si₃N₄ carries a field, by which its levels are put 0.24 eV higher at the interface than in its middle. The values are less sure for that.", "Alone, the slab of Si₃N₄ has states deep in its gap, as a face that isn't fully reconstructed does. Its bare levels, the dipole and the work may therefore be far from a real surface's, and so may the line-up where the crystals hardly bond.", "Alone, the slab of AgCoO₂ has states deep in its gap, as a face that isn't fully reconstructed does. Its bare levels, the dipole and the work may therefore be far from a real surface's, and so may the line-up where the crystals hardly bond.", "The joined cell has next to no gap in r²SCAN, so the offsets depend on how the states there are filled.", "The joined cell has rearranged, moving an atom of Ag in AgCoO₂ by 1.8 Å, and another search could end elsewhere.", "Alone, the slab of AgCoO₂ has rearranged, moving an atom of Ag by 3.6 Å. Its bare levels are that slab's, and the work is measured against it."]}, "run_times": ["structure search with the learned potential PET-MAD and D3 (180 atoms): 641 s on 16 vCPUs (AMD EPYC).", "r²SCAN+rVV10 potentials and edges of a bulk crystal in our DFT code, 2 runs (8 to 14 atoms): 4 to 7 s each on 16 vCPUs (AMD EPYC).", "HSE06 band edges of a bulk crystal in our DFT code, 2 runs (8 to 14 atoms): 9 to 12 s each on 16 vCPUs (AMD EPYC).", "r²SCAN+rVV10 relaxation of a slab in our DFT code, 3 runs (84 to 180 atoms): 344 to 1,395 s each on 16 vCPUs (Intel Xeon).", "r²SCAN+rVV10 single point of a slab in our DFT code, 3 runs (84 to 180 atoms): 44 to 293 s each on 16 vCPUs (Intel Xeon)."]}